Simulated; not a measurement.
{"material": "I-42m Cu₂HgGeS₄(110) on Pnma GdAlO₃(100)", "family": "junctions of semiconductors and insulators", "design": {"substrate": "GdAlO3", "film": "Cu2HgGeS4", "fit": 1}, "method": "One abrupt interface between two stoichiometric slabs in vacuum, at 0 K, with the film strained to the substrate. Indices are on the axes of each space group's standard setting. Each crystal was relaxed beforehand in r²SCAN+rVV10 in VASP. The learned potential PET-MAD ranked its faces and endings, and with D3 chose the arrangement, and but for magnetic metals and some other magnets set the film's thinning and inner displacements and each slab's far face, which DFT holds as they are. r²SCAN+rVV10 in our DFT code (PAW, 480 eV, dipole correction) relaxed up to 6 Å on each side of the interface, and the same atoms of each slab alone, for up to three pairs of endings. The values are those of the pair with the highest work of separation less the cost of its two cuts, which is the potential's less what the bare slabs gain in DFT. Band edges are those of the unstrained bulk crystals in HSE06, plus any spin–orbit shift from r²SCAN in VASP, lined up by the atoms' potentials in each slab's middle, and followed to the interface along any field there.", "check_against_measurements": {"summary": "The valence offsets were compared with published measurements on 103 pairs, whatever face was measured, and the conduction offsets on 40, many of them derived from measured gaps. They were 0.91 and 0.93 eV off (root mean square). Half of the valence offsets were within 0.38 eV, but 19 missed by over 1 eV, and the worst by 3.9 eV. Sorted afterwards, those with a face that is said to be made neutral by a partly filled plane, or with a warning of a field, did no better than predicting no change, and those with a gap of over 6 eV were about 1.2 eV off. The work and the dipole are unchecked. About a fifth of the library was added after this comparison: most of its magnets, ordered alloys and semimetals, every crystal of over 24 atoms, and those with Pr, Nd or a noble gas.", "properties": {"valence offset": {"bar": "missed, with a mean error in a change of 0.92 eV, against a bar of 0.35 and 1.76 for predicting no change", "least_change_taken_as_resolved": "0.95 eV"}, "conduction offset": {"bar": "missed, with a mean error in a change of 0.70 eV, against a bar of 0.35 and 1.42 for predicting no change", "least_change_taken_as_resolved": "0.95 eV"}}}, "known_limit": "Where our DFT code holds a lanthanide's 4f shell in the core, it uses pslibrary's PAW files with an added f projector. That projector was set by agreement with VASP, so a repeat in VASP isn't wholly independent. Our DFT code often warns that a k-mesh, which is shifted off Γ, lacks the crystal's symmetry. For 107 bulk crystals with that warning, the HSE06 gaps were within 0.1 eV of VASP's. Its effect on the slabs is untested.", "warnings": ["Spin–orbit coupling may close or invert Cu₂HgGeS₄'s gap, which these edges don't allow for, so they may be out by a few tenths of an eV.", "The 4f electrons of Gd are held in the core, as for a trivalent atom, by pslibrary's PAW files with an added f projector that was set by agreement with VASP.", "Nothing tests how far the two crystals would react in time, or whether this interface could be grown. Other faces, endings or oxygen contents can give very different values."], "caution": "Some of these results are doubtful; see the notes after them.", "substrate": {"formula": "GdAlO3", "space_group": "Pnma", "lattice_lengths_A": [5.278, 7.403, 5.214], "face": "(100)", "cells_in_the_ending": 1, "outer_planes_before_relaxing": "O₂, GdAl₂O₂ at 1.1 Å, Gd at 1.3 Å, O₂ at 2.3 Å", "on_the_relaxed_bare_face": "each element's outermost atom lies at a depth of 0.0 Å for O, 0.7 Å for Gd and 1.0 Å for Al", "hse06_gap_eV": 6.84, "r2scan_rvv10_gap_without_spin_orbit_coupling_eV": 5.81, "spin_orbit_coupling_included": true, "bare_ionisation_energy_eV": 7.83, "bare_electron_affinity_eV": 0.99}, "film": {"formula": "Cu2HgGeS4", "space_group": "I-42m", "lattice_lengths_A": [5.491, 5.491, 10.44], "face": "(110)", "cells_in_the_ending": 1, "outer_planes_before_relaxing": "CuS, HgGeS₂ at 1.9 Å (the cut goes through a plane of Cu₂S₂, and leaves it partly filled, with CuS)", "on_the_relaxed_bare_face": "each element's outermost atom lies at a depth of 0.0 Å for S, 0.8 Å for Cu, 1.9 Å for Ge and 2.6 Å for Hg", "note": "The lattice lengths are the unstrained crystal's, and the bare levels the strained film's.", "hse06_gap_eV": 1.08, "r2scan_rvv10_gap_without_spin_orbit_coupling_eV": 0.31, "spin_orbit_coupling_included": true, "bare_ionisation_energy_eV": 6.19, "bare_electron_affinity_eV": 5.11}, "fit": "2 cells of Cu₂HgGeS₄(110) on 2 of GdAlO₃(100), with [1-10] along [010], in 77.2 Å² and 236 atoms; the film is strained by −0.1% and −4.7% in the plane and +1.7% along its normal", "values": {"valence_offset_eV": 1.57, "conduction_offset_eV": -4.18, "work_of_separation_J_per_m2": 0.93, "shortest_distance_across_A": 1.87, "interface_dipole_eV": -0.07, "alignment": "straddling (type I), with the lower conduction edge in Cu₂HgGeS₄ and the higher valence edge in Cu₂HgGeS₄"}, "standard_errors": {}, "definitions": {"valence_offset_eV": "The film's valence edge less the substrate's.", "conduction_offset_eV": "The film's conduction edge less the substrate's.", "work_of_separation_J_per_m2": "The energy to part the interface into two relaxed slabs, with the film still strained.", "shortest_distance_across_A": "The shortest distance between an atom of the substrate and one of the film.", "interface_dipole_eV": "How far joining raises the film's levels against the substrate's, from where a common vacuum level puts them."}, "search": ["the learned potential PET-MAD, with D3's dispersion, relaxed 32 placings, and has a work of separation of 0.96 J/m² for this one", "GdAlO₃ ends, before relaxing and in one cell of its face, in O₂, GdAl₂O₂ at 1.1 Å, Gd at 1.3 Å, O₂ at 2.3 Å", "Cu₂HgGeS₄ ends, before relaxing and in one cell of its face, in CuS, HgGeS₂ at 1.9 Å (the cut goes through a plane of Cu₂S₂, and leaves it partly filled, with CuS)", "the potential has no spin, and was given Y in place of Gd"], "other_endings": [], "bonding": "shortest distance across 1.87 Å (Cu–O, the film's atom first); contacts within 1.17 times their covalent radii and 0.7 Å of both atoms' shortest: Cu–O 2.6 per nm² at 1.87 Å, S–Gd 2.6 per nm² at 3.03 Å", "structure": {"cell_A": [[0.0, 7.403, 0.0], [-10.429, 0.0, 0.0], [0.0, 0.0, 56.0]], "symbols": "O O Gd O Al Al O Gd O O O O Gd O Al Al O Gd O O O O Gd O Al Al O Gd O O O O Gd O Al Al O Gd O O O O Gd O Al Al O Gd O O O O Gd O Al Al O Gd O O O O Gd O Al Al O Gd O O O O Gd O Al Al O Gd O O O O Gd O Al Al O Gd O O O O Gd O Al Al O Gd O O O O Gd O Al Al O Gd O O O O Gd O Al Al O Gd O O O O Gd O Al Al O Gd O O O O Gd O Al Al O Gd O O Cu S Hg Ge S S S Cu Cu S Hg Ge S S S Cu Cu S Hg Ge S S S Cu Cu S Hg Ge S S S Cu Cu S Hg Ge S S S Cu Cu S Hg Ge S S S Cu Cu S Hg Ge S S S Cu Cu S Hg Ge S S S Cu Cu S Hg Ge S S S Cu Cu S Hg Ge S S S Cu Cu S Hg Ge S S S Cu Cu S Hg Ge S S S Cu", "substrate_atoms": 140, "positions_from_the_learned_potential_A": [[-1.66, 3.58, 6.63], [-1.65, 0.12, 6.63], [-2.44, 5.55, 7.31], [-4.78, 1.85, 7.36], [-5.34, 0.09, 7.63], [-5.34, 3.61, 7.63], [-0.23, 5.55, 7.59], [-2.57, 1.85, 7.69], [-3.71, 4.0, 8.57], [-3.7, 7.11, 8.58], [-1.05, 3.39, 9.18], [-1.05, 0.31, 9.18], [-5.1, 5.55, 9.91], [-3.04, 1.85, 10.07], [-2.61, 0.01, 10.17], [-2.61, 3.69, 10.17], [-2.19, 5.55, 10.25], [-0.04, 1.85, 10.47], [-4.12, 4.01, 11.29], [-4.12, 7.09, 11.29], [-1.54, 3.39, 11.74], [-1.54, 0.32, 11.74], [-2.66, 5.55, 12.6], [-4.82, 1.85, 12.74], [-5.21, 0.0, 12.82], [-5.21, 3.7, 12.82], [-0.4, 5.55, 12.9], [-2.56, 1.85, 13.03], [-3.73, 4.0, 13.95], [-3.73, 7.1, 13.95], [-1.12, 3.4, 14.33], [-1.12, 0.3, 14.33], [-5.16, 5.55, 15.24], [-3.0, 1.85, 15.38], [-2.61, 0.0, 15.46], [-2.61, 3.7, 15.46], [-2.21, 5.55, 15.54], [-0.05, 1.85, 15.67], [-4.1, 4.0, 16.59], [-4.1, 7.1, 16.59], [-1.49, 3.4, 16.97], [-1.49, 0.3, 16.97], [-2.66, 5.55, 17.88], [-4.82, 1.85, 18.01], [-5.21, 0.0, 18.1], [-5.21, 3.7, 18.1], [-0.4, 5.55, 18.18], [-2.56, 1.85, 18.31], [-3.67, 4.02, 19.17], [-3.68, 7.08, 19.18], [-1.09, 3.4, 19.64], [-1.09, 0.32, 19.64], [-5.17, 5.56, 20.46], [-3.03, 1.85, 20.59], [-2.62, 0.02, 20.74], [-2.61, 3.69, 20.74], [-2.18, 5.56, 20.84], [-0.09, 1.89, 21.02], [-4.16, 4.0, 21.71], [-4.17, 7.11, 21.76], [-1.56, 3.37, 22.38], [-1.54, 0.36, 22.36], [-2.63, 5.58, 23.13], [-4.87, 1.86, 23.29], [-5.11, 7.32, 23.38], [-5.13, 3.77, 23.21], [-0.43, 5.59, 23.39], [-2.71, 1.83, 23.81], [-3.69, 3.89, 24.29], [-3.52, 7.23, 24.3], [-6.87, 3.58, 6.63], [-6.87, 0.12, 6.63], [-7.66, 5.55, 7.31], [-9.99, 1.85, 7.36], [-0.12, 0.09, 7.63], [-0.12, 3.61, 7.63], [-5.45, 5.55, 7.59], [-7.78, 1.85, 7.69], [-8.92, 4.0, 8.57], [-8.92, 7.11, 8.58], [-6.27, 3.39, 9.18], [-6.27, 0.31, 9.18], [-10.32, 5.55, 9.91], [-8.26, 1.85, 10.07], [-7.82, 0.01, 10.17], [-7.82, 3.69, 10.17], [-7.4, 5.55, 10.25], [-5.26, 1.85, 10.47], [-9.33, 4.01, 11.29], [-9.33, 7.09, 11.29], [-6.75, 3.39, 11.74], [-6.75, 0.32, 11.74], [-7.87, 5.55, 12.6], [-10.03, 1.85, 12.74], [0.0, 0.0, 12.82], [0.0, 3.7, 12.82], [-5.61, 5.55, 12.9], [-7.77, 1.85, 13.03], [-8.94, 4.0, 13.95], [-8.94, 7.1, 13.95], [-6.33, 3.4, 14.33], [-6.33, 0.3, 14.33], [-10.38, 5.55, 15.24], [-8.22, 1.85, 15.38], [-7.82, 0.0, 15.46], [-7.82, 3.7, 15.46], [-7.42, 5.55, 15.54], [-5.26, 1.85, 15.67], [-9.31, 4.0, 16.59], [-9.31, 7.1, 16.59], [-6.7, 3.4, 16.97], [-6.7, 0.3, 16.97], [-7.87, 5.55, 17.88], [-10.03, 1.85, 18.01], [0.0, 0.0, 18.1], [0.0, 3.7, 18.1], [-5.61, 5.55, 18.18], [-7.77, 1.85, 18.31], [-8.9, 4.02, 19.18], [-8.89, 7.08, 19.17], [-6.3, 3.38, 19.64], [-6.3, 0.3, 19.64], [-10.38, 5.54, 20.46], [-8.25, 1.85, 20.59], [-7.82, 0.01, 20.74], [-7.83, 3.68, 20.74], [-7.39, 5.54, 20.84], [-5.3, 1.82, 21.02], [-9.39, 4.0, 21.76], [-9.37, 7.1, 21.71], [-6.76, 3.35, 22.36], [-6.77, 0.33, 22.38], [-7.84, 5.53, 23.12], [-10.08, 1.84, 23.29], [-10.34, 7.33, 23.21], [-10.33, 3.79, 23.37], [-5.64, 5.52, 23.38], [-7.92, 1.88, 23.81], [-8.73, 3.88, 24.3], [-8.91, 7.22, 24.29], [-7.53, 2.51, 48.6], [-6.09, 3.83, 49.37], [-10.05, 3.94, 46.79], [-10.29, 7.39, 47.46], [-8.88, 1.73, 47.17], [-8.7, 5.82, 47.47], [-6.38, 3.73, 45.58], [-2.61, 1.8, 45.39], [-2.46, 5.61, 45.25], [-1.32, 3.66, 45.04], [-10.38, 7.39, 43.33], [-10.31, 3.69, 43.33], [-8.86, 5.38, 43.34], [-8.87, 2.01, 43.33], [-1.26, 3.7, 41.57], [-7.75, 1.84, 41.36], [-2.54, 1.85, 41.36], [-6.48, 3.7, 41.15], [-10.38, 3.69, 39.38], [-10.31, 7.4, 39.38], [-8.86, 1.68, 39.39], [-8.87, 5.71, 39.39], [-6.47, 3.7, 37.62], [-2.54, 1.84, 37.42], [-7.75, 1.85, 37.41], [-1.26, 3.7, 37.2], [-10.38, 7.39, 35.43], [-10.31, 3.69, 35.44], [-8.86, 5.38, 35.44], [-8.87, 2.01, 35.44], [-1.26, 3.7, 33.67], [-7.75, 1.84, 33.47], [-2.54, 1.85, 33.46], [-6.48, 3.7, 33.25], [-10.38, 3.69, 31.48], [-10.31, 7.4, 31.49], [-8.86, 1.68, 31.49], [-8.87, 5.71, 31.49], [-6.52, 3.7, 29.76], [-2.64, 1.86, 29.43], [-2.45, 5.45, 29.58], [-1.19, 3.62, 29.26], [-10.04, 0.08, 28.01], [-10.29, 3.62, 27.42], [-8.79, 5.28, 27.63], [-8.74, 2.04, 27.34], [-1.16, 3.55, 25.67], [-8.47, 6.53, 25.98], [-2.32, 6.21, 48.6], [-0.87, 0.13, 49.37], [-4.84, 0.24, 46.79], [-5.08, 3.69, 47.46], [-3.67, 5.43, 47.17], [-3.49, 2.11, 47.47], [-1.17, 0.02, 45.58], [-7.83, 5.5, 45.39], [-7.68, 1.9, 45.25], [-6.54, 7.36, 45.04], [-5.17, 3.69, 43.33], [-5.09, 7.4, 43.33], [-3.64, 1.68, 43.34], [-3.65, 5.71, 43.33], [-6.47, 7.4, 41.57], [-2.54, 5.54, 41.36], [-7.75, 5.55, 41.36], [-1.26, 7.4, 41.15], [-5.17, 7.39, 39.38], [-5.09, 3.69, 39.38], [-3.64, 5.38, 39.39], [-3.65, 2.01, 39.39], [-1.26, 7.4, 37.62], [-7.75, 5.54, 37.42], [-2.54, 5.55, 37.41], [-6.48, 7.4, 37.2], [-5.17, 3.69, 35.43], [-5.09, 7.4, 35.44], [-3.64, 1.68, 35.44], [-3.65, 5.71, 35.44], [-6.47, 7.4, 33.67], [-2.54, 5.54, 33.47], [-7.75, 5.55, 33.46], [-1.26, 7.4, 33.25], [-5.17, 7.39, 31.48], [-5.09, 3.69, 31.49], [-3.64, 5.38, 31.49], [-3.65, 2.01, 31.49], [-1.31, 7.4, 29.76], [-7.67, 5.65, 29.58], [-7.85, 1.84, 29.44], [-6.4, 0.08, 29.26], [-4.81, 3.61, 28.02], [-5.08, 0.06, 27.42], [-3.53, 1.64, 27.33], [-3.58, 5.81, 27.63], [-6.39, 0.12, 25.67], [-3.21, 4.56, 25.98]], "relaxed_positions_A": [[-1.66, 3.58, 6.63], [-1.65, 0.12, 6.63], [-2.44, 5.55, 7.31], [-4.78, 1.85, 7.36], [-5.34, 0.09, 7.63], [-5.34, 3.61, 7.63], [-0.23, 5.55, 7.59], [-2.57, 1.85, 7.69], [-3.71, 4.0, 8.57], [-3.7, 7.11, 8.58], [-1.05, 3.39, 9.18], [-1.05, 0.31, 9.18], [-5.1, 5.55, 9.91], [-3.04, 1.85, 10.07], [-2.61, 0.01, 10.17], [-2.61, 3.69, 10.17], [-2.19, 5.55, 10.25], [-0.04, 1.85, 10.47], [-4.12, 4.01, 11.29], [-4.12, 7.09, 11.29], [-1.54, 3.39, 11.74], [-1.54, 0.32, 11.74], [-2.66, 5.55, 12.6], [-4.82, 1.85, 12.74], [-5.21, 0.0, 12.82], [-5.21, 3.7, 12.82], [-0.4, 5.55, 12.9], [-2.56, 1.85, 13.03], [-3.73, 4.0, 13.95], [-3.73, 7.1, 13.95], [-1.12, 3.4, 14.33], [-1.12, 0.3, 14.33], [-5.16, 5.55, 15.24], [-3.0, 1.85, 15.38], [-2.61, 0.0, 15.46], [-2.61, 3.7, 15.46], [-2.21, 5.55, 15.54], [-0.05, 1.85, 15.67], [-4.1, 4.0, 16.59], [-4.1, 7.1, 16.59], [-1.49, 3.4, 16.97], [-1.49, 0.3, 16.97], [-2.66, 5.55, 17.88], [-4.82, 1.85, 18.01], [-5.21, 0.0, 18.1], [-5.21, 3.7, 18.1], [-0.4, 5.55, 18.18], [-2.56, 1.85, 18.31], [-3.7, 4.0, 19.2], [-3.71, 7.11, 19.21], [-1.11, 3.42, 19.64], [-1.11, 0.3, 19.64], [-5.17, 5.56, 20.48], [-3.0, 1.85, 20.66], [-2.61, 0.02, 20.75], [-2.61, 3.69, 20.75], [-2.21, 5.56, 20.84], [-0.08, 1.88, 21.02], [-4.13, 3.98, 21.77], [-4.14, 7.13, 21.8], [-1.53, 3.4, 22.39], [-1.52, 0.32, 22.37], [-2.63, 5.58, 23.15], [-4.92, 1.87, 23.36], [-5.11, 7.33, 23.4], [-5.12, 3.77, 23.24], [-0.4, 5.58, 23.43], [-2.69, 1.83, 23.82], [-3.7, 3.87, 24.35], [-3.54, 7.24, 24.35], [-6.87, 3.58, 6.63], [-6.87, 0.12, 6.63], [-7.66, 5.55, 7.31], [-9.99, 1.85, 7.36], [-0.12, 0.09, 7.63], [-0.12, 3.61, 7.63], [-5.45, 5.55, 7.59], [-7.78, 1.85, 7.69], [-8.92, 4.0, 8.57], [-8.92, 7.11, 8.58], [-6.27, 3.39, 9.18], [-6.27, 0.31, 9.18], [-10.32, 5.55, 9.91], [-8.26, 1.85, 10.07], [-7.82, 0.01, 10.17], [-7.82, 3.69, 10.17], [-7.4, 5.55, 10.25], [-5.26, 1.85, 10.47], [-9.33, 4.01, 11.29], [-9.33, 7.09, 11.29], [-6.75, 3.39, 11.74], [-6.75, 0.32, 11.74], [-7.87, 5.55, 12.6], [-10.03, 1.85, 12.74], [0.0, 0.0, 12.82], [0.0, 3.7, 12.82], [-5.61, 5.55, 12.9], [-7.77, 1.85, 13.03], [-8.94, 4.0, 13.95], [-8.94, 7.1, 13.95], [-6.33, 3.4, 14.33], [-6.33, 0.3, 14.33], [-10.38, 5.55, 15.24], [-8.22, 1.85, 15.38], [-7.82, 0.0, 15.46], [-7.82, 3.7, 15.46], [-7.42, 5.55, 15.54], [-5.26, 1.85, 15.67], [-9.31, 4.0, 16.59], [-9.31, 7.1, 16.59], [-6.7, 3.4, 16.97], [-6.7, 0.3, 16.97], [-7.87, 5.55, 17.88], [-10.03, 1.85, 18.01], [0.0, 0.0, 18.1], [0.0, 3.7, 18.1], [-5.61, 5.55, 18.18], [-7.77, 1.85, 18.31], [-8.93, 4.0, 19.21], [-8.92, 7.1, 19.2], [-6.32, 3.4, 19.64], [-6.32, 0.29, 19.64], [-10.38, 5.54, 20.48], [-8.21, 1.85, 20.66], [-7.82, 0.01, 20.75], [-7.83, 3.69, 20.75], [-7.43, 5.54, 20.84], [-5.29, 1.82, 21.02], [-9.36, 3.98, 21.8], [-9.34, 7.12, 21.77], [-6.74, 3.38, 22.37], [-6.74, 0.3, 22.39], [-7.85, 5.53, 23.15], [-10.13, 1.83, 23.36], [-10.34, 7.33, 23.24], [-10.32, 3.78, 23.4], [-5.61, 5.52, 23.42], [-7.9, 1.87, 23.82], [-8.75, 3.86, 24.35], [-8.92, 7.23, 24.35], [-7.52, 2.51, 48.67], [-6.07, 3.83, 49.44], [-10.03, 3.94, 46.87], [-10.27, 7.39, 47.53], [-8.86, 1.74, 47.24], [-8.69, 5.82, 47.54], [-6.36, 3.73, 45.65], [-2.59, 1.8, 45.46], [-2.44, 5.61, 45.32], [-1.3, 3.67, 45.11], [-10.37, 7.39, 43.4], [-10.29, 3.7, 43.4], [-8.84, 5.38, 43.41], [-8.85, 2.01, 43.4], [-1.24, 3.7, 41.64], [-7.73, 1.85, 41.43], [-2.52, 1.85, 41.43], [-6.46, 3.7, 41.22], [-10.37, 3.69, 39.45], [-10.29, 7.4, 39.46], [-8.84, 1.68, 39.46], [-8.85, 5.71, 39.46], [-6.45, 3.7, 37.69], [-2.52, 1.85, 37.49], [-7.74, 1.85, 37.48], [-1.24, 3.7, 37.27], [-10.37, 7.39, 35.5], [-10.29, 3.7, 35.51], [-8.84, 5.38, 35.51], [-8.85, 2.01, 35.51], [-1.24, 3.7, 33.74], [-7.73, 1.85, 33.54], [-2.52, 1.85, 33.53], [-6.46, 3.7, 33.32], [-10.37, 3.69, 31.55], [-10.29, 7.4, 31.56], [-8.84, 1.68, 31.56], [-8.85, 5.71, 31.56], [-6.51, 3.69, 29.83], [-2.61, 1.87, 29.51], [-2.49, 5.48, 29.63], [-1.19, 3.65, 29.35], [-10.13, -0.02, 27.98], [-10.3, 3.61, 27.5], [-8.72, 5.21, 27.66], [-8.77, 2.01, 27.46], [-1.2, 3.6, 25.78], [-8.57, 6.59, 26.07], [-2.3, 6.22, 48.67], [-0.86, 0.13, 49.44], [-4.82, 0.24, 46.87], [-5.06, 3.69, 47.53], [-3.65, 5.44, 47.24], [-3.47, 2.12, 47.54], [-1.15, 0.03, 45.65], [-7.81, 5.5, 45.46], [-7.66, 1.91, 45.32], [-6.52, 7.37, 45.11], [-5.15, 3.69, 43.4], [-5.08, 7.4, 43.4], [-3.63, 1.68, 43.41], [-3.63, 5.71, 43.4], [-6.45, 7.4, 41.64], [-2.52, 5.55, 41.43], [-7.74, 5.55, 41.43], [-1.24, 7.4, 41.22], [-5.15, 7.39, 39.45], [-5.08, 3.7, 39.46], [-3.63, 5.38, 39.46], [-3.63, 2.01, 39.46], [-1.24, 7.4, 37.69], [-7.73, 5.55, 37.49], [-2.52, 5.55, 37.48], [-6.46, 7.4, 37.27], [-5.15, 3.69, 35.5], [-5.08, 7.4, 35.51], [-3.63, 1.68, 35.51], [-3.63, 5.71, 35.51], [-6.45, 7.4, 33.74], [-2.52, 5.55, 33.54], [-7.74, 5.55, 33.53], [-1.24, 7.4, 33.32], [-5.15, 7.39, 31.55], [-5.08, 3.7, 31.56], [-3.63, 5.38, 31.56], [-3.63, 2.01, 31.56], [-1.3, 7.41, 29.83], [-7.7, 5.62, 29.63], [-7.82, 1.83, 29.51], [-6.4, 0.05, 29.35], [-4.91, 3.71, 27.98], [-5.08, 0.08, 27.5], [-3.56, 1.69, 27.46], [-3.5, 5.89, 27.66], [-6.42, 0.1, 25.78], [-3.35, 4.5, 26.07]], "largest_force_eV_per_A": 0.013}, "notes_on_the_results": {"warnings": ["Cu₂HgGeS₄'s bare levels, and so the dipole, are those of its partly filled plane, and may be far from a real surface's. So may the line-up, where the crystals hardly bond.", "The joined cell has rearranged, moving an atom of Cu in Cu₂HgGeS₄ by 2.8 Å, and another search could end elsewhere.", "Alone, the slab of Cu₂HgGeS₄ has rearranged, moving an atom of Cu by 3.2 Å. Its bare levels are that slab's, and the work is measured against it."]}, "run_times": ["structure search with the learned potential PET-MAD and D3 (236 atoms): 562 s on 16 vCPUs (AMD EPYC).", "r²SCAN+rVV10 potentials and edges of a bulk crystal in our DFT code (20 atoms): 5 s on 16 vCPUs (AMD EPYC).", "HSE06 band edges of a bulk crystal in our DFT code (20 atoms): 28 s on 16 vCPUs (AMD EPYC).", "r²SCAN+rVV10 potentials and edges of a bulk crystal in our DFT code (8 atoms): 6 s on 16 vCPUs (AMD EPYC).", "HSE06 band edges of a bulk crystal in our DFT code (8 atoms): 14 s on 16 vCPUs (AMD EPYC).", "r²SCAN+rVV10 relaxation of a slab in our DFT code, 3 runs (140 to 236 atoms): 570 to 4,357 s each on 16 vCPUs (AMD EPYC, Intel Xeon).", "r²SCAN+rVV10 single point of a slab in our DFT code, 2 runs (140 to 236 atoms): 138 to 2,299 s each on 16 vCPUs (AMD EPYC).", "r²SCAN+rVV10 relaxation of a slab in our DFT code (96 atoms): 91 s on 16 vCPUs (AMD EPYC).", "r²SCAN+rVV10 single point of a slab in our DFT code (96 atoms): 64 s on 16 vCPUs (AMD EPYC)."]}